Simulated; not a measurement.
{"formula": "Na3LuBr6", "space_group": "P-31c", "property": "effective masses", "method": {"name": "r²SCAN+rVV10 without spin–orbit coupling or phonons, as the bare bands' conductivity masses, averaged over each edge's carriers at 300 K", "program": "The DFT code and BoltzTraP2 26.3.1"}, "notes": ["A carrier's mass is the harmonic mean over directions.", "The distance to the next band is the least at one k-point, among the states within 0.1 eV of the edge.", "Coordinates of k are in the reciprocal axes of the conventional cell.", "The remaining notes are on the crystal's structure and ground state.", "The gap of a halide in r²SCAN+rVV10 is typically 25 to 35% too narrow, by our tests."], "caution": "Some of these results are doubtful; see the notes after them.", "values": {"electron_mass_mₑ": 3.6, "electron_masses_by_direction_mₑ": {"in the ab plane": 3.5, "along c": 3.9}, "electron_density_of_states_mass_mₑ": 5.0, "effective_density_of_conduction_states_at_300_K_per_cm3": 2.8e+20, "conduction_bottom_at": "Γ", "distance_to_the_next_conduction_band_eV": 0.0, "hole_mass_mₑ": 4.5, "hole_masses_by_direction_mₑ": {"in the ab plane": 6.5, "along c": 2.8}, "hole_density_of_states_mass_mₑ": 4.8, "effective_density_of_valence_states_at_300_K_per_cm3": 2.6e+20, "valence_top_at": "Γ", "distance_to_the_next_valence_band_eV": 0.0}, "structure": {"cell": {"a": 7.223, "c": 13.21}, "sites": [["Na", "2a", 0, 0, 0.25], ["Na", "4f", "1/3", "2/3", 0.5329], ["Lu", "2c", "1/3", "2/3", 0.25], ["Br", "12i", 0.0371, 0.354, 0.1265]], "relaxed_in": "r²SCAN+rVV10", "starting_structure": "a guess, made by putting other elements into another crystal's structure, and relaxing or resizing it with learned potentials"}, "ground_state": {"method": "r²SCAN+rVV10", "program": "dft", "energy_above_hull_meV_per_atom": 7, "magnetic_order": "none"}, "notes_on_the_results": {"notes": ["With spin–orbit coupling the conduction bottom is at a point near k = (0.54, −0.08, 0.25), so the electrons' masses may differ from these."], "on_the_method": {"known_error": "We have no test on bands as narrow as its electrons' and holes', whose masses depend strongly on the functional, and whose real carriers often hop as small polarons."}}, "run_times": {"this_property": ["r²SCAN+rVV10 single point with band energies, 5 runs (20 atoms, 32 k-points): from 12 s (bands at 24 k-points) to 74 s (bands at 320 k-points) on 16 vCPUs (Intel Xeon), summing to 3.2 min.", "BoltzTraP2, band interpolation and Boltzmann transport (20 atoms, 18 bands, 217 irreducible k-points): 7 s on 4 vCPUs (AMD EPYC).", "Together these used 51 vCPU-minutes."]}}